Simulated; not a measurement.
{"formula": "Nb12MoO33", "space_group": "P1", "property": "orbital make-up of the electronic states", "method": {"name": "r²SCAN, with Löwdin's projections of the states", "program": "our DFT code", "known_error": "In our tests on 61 crystals, our DFT code and VASP agreed within 0.05 eV on a centre and 1 point on a share nine times in ten, but another choice of orbitals often changes a share by 10 to 60% of itself, and typically moves a centre by 0.1 eV, or by 0.3 for an early metal's d and 0.7 for a metal's p."}, "notes": ["Our DFT code projects the states on free atoms' orbitals, made orthogonal by Löwdin's method, and our own script averages over energy, so counts and shares are approximate.", "A shell's centre is the mean energy of the middle 80% of its filled states, over all its element's atoms, and its marks are the means around their 10% and 90% points. Its count includes its share of the bonds, so a formally empty shell has one too.", "What a shell has below the lowest energy that is counted, as in the 2s bands of N, O and F, is left out, so its count can be short.", "Energies are from the valence-band top, and states are counted down to −12 eV. A shell may have gaps between its marks, so its centre is a mean and needn't be a level. Weight in a distant band can pull a mark far out, and the centre too.", "The shares of the highest filled and the lowest empty state are means over any states that are degenerate with them. Those within 0.3 eV can differ, since a flatter band nearby can outweigh that state.", "The rest of the states lies in shells that aren't named, such as most elements' outer s, or in no orbital, as between the atoms. Most metals' empty p shells aren't projected on, so their neighbours' counts and shares take in part of that weight.", "The remaining notes are on the crystal's structure and ground state.", "The gap in r²SCAN is typically 20 to 30% too narrow, by our tests."], "structure": {"cell": {"a": 3.822, "b": 11.373, "c": 15.068, "alpha": 83.55, "beta": 82.77, "gamma": 80.34}, "sites": [["Nb", "1a", 0, 0, 0], ["Nb", "1a", 0.0145, 0.2375, 0.6678], ["Nb", "1a", 0.0901, 0.4723, 0.3324], ["Nb", "1a", 0.1669, 0.9077, 0.7603], ["Nb", "1a", 0.2147, 0.1429, 0.4242], ["Nb", "1a", 0.3398, 0.8138, 0.5188], ["Nb", "1a", 0.6001, 0.7538, 0.0548], ["Nb", "1a", 0.7091, 0.4247, 0.1494], ["Nb", "1a", 0.7624, 0.66, 0.8134], ["Nb", "1a", 0.8244, 0.0953, 0.2413], ["Nb", "1a", 0.9137, 0.3302, 0.9059], ["Nb", "1a", 0.9329, 0.5676, 0.5737], ["Mo", "1a", 0.2133, 0.7838, 0.2868], ["O", "1a", 0.0124, 0.5293, 0.4425], ["O", "1a", 0.0357, 0.6541, 0.2727], ["O", "1a", 0.0713, 0.8041, 0.0556], ["O", "1a", 0.0872, 0.9426, 0.883], ["O", "1a", 0.1118, 0.063, 0.7119], ["O", "1a", 0.1369, 0.1846, 0.5365], ["O", "1a", 0.1607, 0.3093, 0.3679], ["O", "1a", 0.186, 0.4379, 0.1839], ["O", "1a", 0.2427, 0.7079, 0.8065], ["O", "1a", 0.2588, 0.8481, 0.6356], ["O", "1a", 0.2863, 0.9663, 0.4627], ["O", "1a", 0.3126, 0.0914, 0.2777], ["O", "1a", 0.3799, 0.3329, 0.918], ["O", "1a", 0.417, 0.6125, 0.5575], ["O", "1a", 0.4318, 0.7525, 0.3849], ["O", "1a", 0.4981, 0.8151, 0.1888], ["O", "1a", 0.5147, 0.9551, 0.0162], ["O", "1a", 0.5484, 0.2347, 0.6557], ["O", "1a", 0.6109, 0.4762, 0.2959], ["O", "1a", 0.6429, 0.6013, 0.1109], ["O", "1a", 0.6713, 0.7195, 0.938], ["O", "1a", 0.6868, 0.8597, 0.7672], ["O", "1a", 0.7386, 0.1297, 0.3897], ["O", "1a", 0.7663, 0.2583, 0.2058], ["O", "1a", 0.7888, 0.383, 0.0371], ["O", "1a", 0.8172, 0.5047, 0.8618], ["O", "1a", 0.8427, 0.625, 0.6906], ["O", "1a", 0.8617, 0.7635, 0.518], ["O", "1a", 0.8921, 0.9135, 0.3009], ["O", "1a", 0.9134, 0.0383, 0.1312], ["O", "1a", 0.9413, 0.1583, 0.9605], ["O", "1a", 0.9638, 0.2838, 0.7869], ["O", "1a", 0.9897, 0.4093, 0.6131]], "relaxed_in": "r²SCAN", "starting_structure": "a guess, made by putting other elements into another crystal's structure, and relaxing or resizing it with learned potentials"}, "values": {"filled_shells": {"Nb 4d": {"electrons_per_atom": 2.5, "centre_eV": -3.65, "lower_mark_eV": -5.2, "upper_mark_eV": -1.8}, "Mo 4d": {"electrons_per_atom": 3.4, "centre_eV": -4.09, "lower_mark_eV": -5.1, "upper_mark_eV": -2.2}, "O 2p": {"electrons_per_atom": 4.8, "centre_eV": -2.35, "lower_mark_eV": -4.7, "upper_mark_eV": -0.6}}, "shares_within_0.3_eV_of_the_valence_band_top_percent": {"O 2p": 98, "Nb 4d": 1, "the rest": 1}, "shares_within_0.3_eV_of_the_conduction_band_bottom_percent": {"Nb 4d": 94, "O 2p": 4, "Mo 4d": 1, "the rest": 1}, "shares_of_the_highest_filled_state_percent": {"O 2p": 99, "the rest": 1}, "shares_of_the_lowest_empty_state_percent": {"Nb 4d": 96, "O 2p": 2, "Mo 4d": 1, "the rest": 1}}, "ground_state": {"method": "r²SCAN", "program": "our DFT code", "energy_above_hull_meV_per_atom": 0, "magnetic_order": "none"}, "run_times": {"this_property": ["Our DFT code, r²SCAN single point with density of states (46 atoms, 63 k-points, 300-point k-mesh for the density of states): 8.3 min on 16 vCPUs (AMD EPYC)."]}}